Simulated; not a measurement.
{"formula": "Y2As4O9", "space_group": "P-1", "property": "surface energy and band edges", "of": {"face": "(1 0 -1)", "termination": "O, with O (out of AsO) at 0.96 Å, half a plane of O at 1.11 Å, As (out of AsO) at 1.28 Å, As at 1.70 Å and As at 2.66 Å beneath it as cut"}, "method": {"name": "r²SCAN on a slab", "program": "dft"}, "notes": ["The cut isn't flat, but goes round some atoms.", "The cut breaks 10.8 Y–O (2.27 to 2.48 Å) bonds per nm², for the two new faces together.", "The slab is bare and stoichiometric. A learned potential (PET-OMat) chose its cut and starting positions, from which r²SCAN relaxed it, with its middle held.", "The remaining notes are on the crystal's structure and ground state.", "The gap in r²SCAN is typically 20 to 30% too narrow, by our tests."], "caution": "Some of these results are doubtful; see the notes after them.", "values": {"surface_energy_J_per_m2": null, "ionisation_energy_eV": null, "electron_affinity_eV": null}, "structure": {"cell": {"a": 6.7, "b": 7.444, "c": 9.613, "alpha": 95.73, "beta": 104.07, "gamma": 104.51}, "sites": [["Y", "2i", 0.2224, 0.0318, 0.409], ["Y", "2i", 0.2565, 0.5594, 0.3813], ["As", "2i", 0.1849, 0.2714, 0.0715], ["As", "2i", 0.2433, 0.4177, 0.7112], ["As", "2i", 0.3077, 0.8525, 0.7047], ["As", "2i", 0.3212, 0.743, 0.0846], ["O", "2i", 0.014, 0.729, 0.3332], ["O", "2i", 0.1001, 0.829, 0.0004], ["O", "2i", 0.1249, 0.6041, 0.645], ["O", "2i", 0.1274, 0.966, 0.6232], ["O", "2i", 0.1774, 0.5156, 0.1223], ["O", "2i", 0.2189, 0.247, 0.2528], ["O", "2i", 0.3427, 0.3743, 0.559], ["O", "2i", 0.3745, 0.8426, 0.2644], ["O", "2i", 0.4103, 0.8296, 0.5505]], "relaxed_in": "r²SCAN", "starting_structure": "a guess, made by putting other elements into another crystal's structure, and relaxing or resizing it with learned potentials", "slab": {"atoms": 90, "thickness_A": 18.0, "surface_cell": {"a": 7.44, "b": 10.29, "gamma": 104.8}}}, "ground_state": {"method": "r²SCAN", "program": "dft", "energy_above_hull_meV_per_atom": 8, "magnetic_order": "none"}, "notes_on_the_results": {"notes": ["More than 3.5 Å below the face, neighbouring atoms move 0.7 Å against each other as the slab relaxes, so it may no longer be a piece of this crystal. So its figures are unreliable, and none is given as a value."], "on_the_method": {"known_error": "None applies, since it gives no value."}}, "run_times": {"this_property": ["The learned potential PET-OMat, first guess at the structure, which DFT may not use (30 atoms): 13 s on 4 vCPUs (AMD EPYC).", "The learned potential PET-OMat, screening and relaxations of candidate slabs, 4 runs: from 4.0 min (at most 128 atoms, 1 face) to 13 min (at most 128 atoms, 14 faces) on 16 vCPUs (Intel Xeon), summing to 30 min.", "r²SCAN relaxation in a fixed cell, 8 runs (6 k-points, cell with vacuum): from 43 s (60 atoms, 6 steps) to 2.7 min (90 atoms, 10 steps) on 16 vCPUs (Intel Xeon), summing to 13 min.", "r²SCAN single point, 13 runs: from 5 s (30 atoms, 30 k-points) to 71 s (90 atoms, 6 k-points, cell with vacuum) on 16 vCPUs, summing to 7.6 min.", "r²SCAN single point with band energies, 4 runs (90 atoms, bands at 17 k-points, cell with vacuum): from 1.9 min (6 k-points) to 3.4 min (9 k-points) on 16 vCPUs (Intel Xeon), summing to 11 min.", "r²SCAN single point with band energies, 2 runs (30 atoms, 18 k-points, bands at 1 k-point): 11 s each on 4 vCPUs (AMD EPYC).", "HSE06 single point with band energies (30 atoms, 18 k-points, bands at 1 k-point): 40 s on 16 vCPUs (Intel Xeon).", "HSE06 single point, 2 runs (60 atoms, 4 k-points, cell with vacuum): 2.0 to 2.1 min each on 16 vCPUs (Intel Xeon).", "Together these used 18 vCPU-hours.", "These runs were for 4 cuts of its faces together."]}}